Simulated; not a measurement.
{"formula": "RaSr2In6O12", "space_group": "P-6", "property": "band gap", "method": {"name": "HSE06, without phonons or spin–orbit coupling, but for the values that name the coupling", "program": "dft", "known_error": "In our tests on 31 oxides and halides of Zn, Cd, Ga, In, Ge, Sn or Sb, HSE06's gap was nearly always narrower than the measured one, by 0.55 eV on average."}, "notes": ["HSE06's band edges were sought on its k-mesh, at points where the ground state's bands lie at or near their edges, and where its own levels pointed to a narrower gap. So a place that symmetry doesn't fix is usually taken from those bands, and is only rough.", "The change that spin–orbit coupling makes to the gap is from HSE06 made self-consistent with it.", "Coordinates of k are in the reciprocal axes of the conventional cell.", "The remaining notes are on the crystal's structure and ground state.", "Nearly all the compounds of Ra from which the hull is built are copies of like elements' compounds, so a missing competing phase is likelier than usual."], "values": {"band_gap_eV": 3.35, "gap_type": "indirect", "valence_top_at": "near k = (0.5, 0, 0.26)", "conduction_bottom_at": "Γ", "least_direct_gap_eV": 3.47, "least_direct_gap_at": "Γ", "band_gap_with_spin_orbit_eV": 3.35, "least_direct_gap_with_spin_orbit_eV": 3.43}, "structure": {"cell": {"a": 10.038, "c": 3.32}, "sites": [["Ra", "1a", 0, 0, 0], ["Sr", "1c", "1/3", "2/3", 0], ["Sr", "1f", "2/3", "1/3", 0.5], ["In", "3j", 0.0022, 0.3524, 0], ["In", "3k", 0.3509, 0.3498, 0.5], ["O", "3j", 0.1171, 0.8007, 0], ["O", "3j", 0.5226, 0.3971, 0], ["O", "3k", 0.1214, 0.5203, 0.5], ["O", "3k", 0.2914, 0.1057, 0.5]], "relaxed_in": "r²SCAN", "starting_structure": "a guess, made by putting other elements into another crystal's structure, with its cell estimated from like compounds, by learned potentials and a fit to DFT's volumes"}, "ground_state": {"method": "r²SCAN", "program": "dft", "energy_above_hull_meV_per_atom": 19, "band_gap_eV": 2.5, "band_gap_with_spin_orbit_eV": 2.5, "magnetic_order": "none"}, "run_times": {"this_property": ["HSE06 single point with band energies, 2 runs (21 atoms): 30 s (20 k-points, bands at 1 k-point) and 1.8 min (63 k-points, bands at 5 k-points) on 32 vCPUs (Intel Xeon).", "HSE06+SOC single point with band energies (21 atoms, 20 k-points, bands at 1 k-point): 6.4 min on 32 vCPUs (Intel Xeon).", "Together these used 4.6 vCPU-hours."]}}